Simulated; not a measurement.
{"property": "segregation of a dopant, solute or vacancy to a planar fault", "host": "Mo", "host_structure": "bcc", "fault": "coherent twin boundary on (1 1 2)", "guest": "Nb on a site of Mo", "series": ["Guests on sites of Mo at the coherent twin boundary on (1 1 2) in bcc Mo"], "definition": "A segregation energy is that of the cell with the guest at a site, less that with it at the reference, 9.0 Å from the fault's middle. A negative one means that the fault binds the guest. The crystal is mirrored across the boundary.", "method": "r²SCAN, with plane waves and PAW, in a fixed periodic cell of 168 sites, in which the faults lie 18 Å apart and the guest 8.9 Å from its images. The learned potential PET-MAD, which knows no charge, relaxed 15 starts, with the guest or its neighbours pushed off each site. r²SCAN relaxed every atom, from each ideal site, keeping each start's symmetry, with each grain's centre held sideways, and also the joint centre of the two twin planes. The plane waves faded out smoothly about a cutoff of 450 eV, with Gaussian smearing of 0.2 eV, and energies are taken to zero width. It was relaxed on 4×4×1 k-points, and its energy is on 7×7×2. The DFT code's search for lower electronic states ran on each final structure, on the coarser mesh, and included magnetic ones. PBEsol and RPBE repeated the main sites as single points on r²SCAN's structures, at 300 and 300 eV. The structures were scaled by 0.993 for PBEsol and 1.008 for RPBE, which brings the pure host to that functional's own volume. There is no spin–orbit coupling, and no vibration or temperature. Neighbours are listed out to 3.33 Å, or to 1.22 times the nearest one's distance if that is more.", "known_errors": "These segregation energies haven't been checked against measurements. Wider or longer cells, or denser k-meshes, moved the energies of ten substitutional solutes in nonmagnetic elemental metals by 0.005 eV (5%) on average, and at most by 0.02. Larger cells weren't tried in compounds. A search with three times the starts and no symmetry changed one of 13 cases drawn at random, none of them an interstitial, by over 0.01 eV. That was Ni in TiN, by 0.06, which can leave its site in several directions. A metal's expansion is an estimate, corrected by the finer mesh's stress and a guessed stiffness, and can differ by 0.05 Å from its relaxed structure's.", "segregation_energy_on_the_site_nearest_the_fault's_middle_eV": {"r2SCAN": 0.025, "PBEsol": 0.045, "RPBE": 0.034}, "agreement": "The methods agree on the sign. They span 0.02, or 58% of their mean size.", "sites": [{"height_ang": 0.0, "segregation_energy_eV": {"r2SCAN": 0.025, "PBEsol": 0.045, "RPBE": 0.034}, "r2SCAN": {"without_the_guest": {"neighbours_ang": "2 Mo at 2.729, 2 Mo at 2.762, 4 Mo at 2.767, 4 Mo at 3.171, 2 Mo at 3.186", "bader_charge_e": 0.0}, "neighbours_ang": "1 Mo at 2.755, 1 Mo at 2.764, 2 Mo at 2.785, 4 Mo at 2.794, 4 Mo at 3.175, 2 Mo at 3.195", "move_off_the_site_ang": 0.0, "bader_charge_e": 0.69, "segregation_on_the_coarser_mesh_eV": 0.031}}, {"height_ang": -1.36, "segregation_energy_eV": {"r2SCAN": 0.097, "PBEsol": 0.106, "RPBE": 0.1}, "r2SCAN": {"without_the_guest": {"neighbours_ang": "1 Mo at 2.698, 3 Mo at 2.711, 2 Mo at 2.729, 2 Mo at 2.767, 1 Mo at 3.130, 2 Mo at 3.143, 2 Mo at 3.171", "bader_charge_e": -0.02}, "neighbours_ang": "3 Mo at 2.738, 2 Mo at 2.750, 1 Mo at 2.765, 2 Mo at 2.793, 1 Mo at 3.147, 4 Mo at 3.167", "move_off_the_site_ang": 0.03, "bader_charge_e": 0.64, "segregation_on_the_coarser_mesh_eV": 0.106}}, {"height_ang": -2.61, "segregation_energy_eV": {"r2SCAN": 0.059}, "r2SCAN": {"without_the_guest": {"neighbours_ang": "2 Mo at 2.711, 1 Mo at 2.719, 2 Mo at 2.729, 2 Mo at 2.734, 1 Mo at 2.762, 4 Mo at 3.143, 1 Mo at 3.150, 1 Mo at 3.186", "bader_charge_e": 0.01}, "neighbours_ang": "2 Mo at 2.733, 2 Mo at 2.743, 1 Mo at 2.748, 2 Mo at 2.758, 1 Mo at 2.786, 2 Mo at 3.150, 2 Mo at 3.155, 1 Mo at 3.167, 1 Mo at 3.187", "move_off_the_site_ang": 0.01, "bader_charge_e": 0.68, "segregation_on_the_coarser_mesh_eV": 0.068}}, {"height_ang": -7.75, "segregation_energy_eV": {"r2SCAN": -0.001}, "r2SCAN": {"without_the_guest": {"neighbours_ang": "7 Mo at 2.728, 1 Mo at 2.735, 6 Mo at 3.150", "bader_charge_e": 0.0}, "neighbours_ang": "7 Mo at 2.749, 1 Mo at 2.756, 6 Mo at 3.159", "move_off_the_site_ang": 0.0, "bader_charge_e": 0.69, "segregation_on_the_coarser_mesh_eV": 0.0}}, {"height_ang": -9.04, "role": "the reference", "stands_at_eV": 0.0, "r2SCAN": {"without_the_guest": {"neighbours_ang": "8 Mo at 2.728, 6 Mo at 3.150", "bader_charge_e": 0.0}, "neighbours_ang": "8 Mo at 2.748, 6 Mo at 3.159", "move_off_the_site_ang": 0.0, "bader_charge_e": 0.69}}], "relaxation_volume_at_the_reference_from_the_cell's_pressure_r2SCAN_ang3": 2.0, "clean_fault_r2SCAN": {"energy_mJ_per_m2": 637, "expansion_along_the_normal_ang": 0.07, "volume_for_each_site_ang3": 15.7}, "perfect_crystal_r2SCAN": {"space_group": "Im-3m (229)", "unstrained_cell_to_which_the_indices_refer": {"a_ang": 3.151, "b_ang": 3.151, "c_ang": 3.151, "alpha": 90.0, "beta": 90.0, "gamma": 90.0}, "bulk_modulus_at_fixed_shape_and_sites_GPa": 272}, "structures_r2SCAN": {"about": "The atoms are those nearest the guest, in Å from it, with z along the fault's normal.", "cell_ang": [[0.0, -8.912, 0.0], [8.186, 4.456, 0.0], [0.0, 0.0, 36.151]], "at_a_height_of_0.0_ang": ["Nb 0.000 0.000 0.000", "Mo -2.755 0.000 0.000", "Mo 2.764 0.000 0.000", "Mo -0.906 0.000 -2.634", "Mo -0.906 0.000 2.634", "Mo 0.940 -2.246 -1.372", "Mo 0.940 -2.246 1.372", "Mo 0.940 2.246 -1.372", "Mo 0.940 2.246 1.372", "Mo -1.803 2.229 -1.363", "Mo -1.803 2.229 1.363", "Mo -1.803 -2.229 -1.363", "Mo -1.803 -2.229 1.363", "Mo 1.829 0.000 -2.620", "Mo 1.829 0.000 2.620", "Mo 0.003 4.456 0.000", "Mo -3.634 0.000 -2.618", "Mo -3.634 0.000 2.618", "Mo 3.660 -2.227 -1.362", "Mo 3.660 -2.227 1.362", "Mo 3.660 2.227 -1.362", "Mo 3.660 2.227 1.362", "Mo 0.026 -2.231 -3.906", "Mo 0.026 -2.231 3.906", "Mo 0.026 2.231 -3.906", "Mo 0.026 2.231 3.906"], "at_the_reference": ["Nb 0.000 0.000 0.000", "Mo 2.747 0.000 -0.001", "Mo -2.747 0.000 0.001", "Mo -0.916 2.245 1.296", "Mo -0.916 0.000 -2.592", "Mo 0.916 0.000 2.592", "Mo 0.916 2.245 -1.296", "Mo -0.916 -2.245 1.296", "Mo 0.916 -2.245 -1.296", "Mo -1.825 2.233 -1.290", "Mo 1.825 2.233 1.290", "Mo -1.825 -2.233 -1.290", "Mo 1.825 -2.233 1.290", "Mo -1.822 0.000 2.581", "Mo 1.822 0.000 -2.581", "Mo 0.000 -4.456 0.000", "Mo -3.639 -2.228 1.289", "Mo 3.639 2.228 -1.289", "Mo -3.639 2.228 1.289", "Mo 3.639 -2.228 -1.289", "Mo 3.642 0.000 2.576", "Mo -3.642 0.000 -2.576", "Mo 0.006 2.230 3.869", "Mo -0.006 2.230 -3.869", "Mo 0.006 -2.230 3.869", "Mo -0.006 -2.230 -3.869"]}, "run_times": ["r²SCAN relaxation of the perfect crystal, in the DFT code (1 atoms): 13 s on 8 vCPUs (AMD EPYC).", "a search of a boundary's structures on the learned potential PET-MAD (28 atoms): 36 s on 16 vCPUs (Intel Xeon).", "r²SCAN relaxation of a fault, with single points of it and of the perfect crystal, in the DFT code, in which at least one calculation stopped for want of memory (28 atoms): 1,728 s on 16 vCPUs (AMD EPYC).", "a search of a guest's sites and forms on the learned potential PET-MAD (168 atoms): 34 s on 16 vCPUs (Intel Xeon).", "r²SCAN runs of the wide cell without a guest, in the DFT code, 2 runs (168 atoms): 174 to 1,948 s each on 16 vCPUs (AMD EPYC).", "r²SCAN relaxation and single point of a guest at one site, in the DFT code, 5 runs (168 atoms): 1,692 to 2,637 s each on 32 vCPUs (AMD EPYC, Intel Xeon).", "PBEsol search for the perfect crystal's volume, in the DFT code (1 atoms): 5 s on 8 vCPUs (AMD EPYC).", "PBEsol single points on r²SCAN's structures, in the DFT code, 3 runs (168 atoms): 1,018 to 1,454 s each on 16 vCPUs (Intel Xeon).", "RPBE search for the perfect crystal's volume, in the DFT code (1 atoms): 6 s on 8 vCPUs (AMD EPYC).", "RPBE single points on r²SCAN's structures, in the DFT code, 3 runs (168 atoms): 1,610 to 3,636 s each on 16 vCPUs (Intel Xeon)."]}